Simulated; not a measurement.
{"formula": "GeF3", "space_group": "P4_2/mcm", "property": "orbital make-up of the electronic states", "method": {"name": "r²SCAN, with Löwdin's projections of the states", "program": "our DFT code", "known_error": "In our tests on 61 crystals, our DFT code and VASP agreed within 0.05 eV on a centre and 1 point on a share nine times in ten, but another choice of orbitals often changes a share by 10 to 60% of itself, and typically moves a centre by 0.1 eV, or by 0.3 for an early metal's d and 0.7 for a metal's p."}, "notes": ["Our DFT code projects the states on free atoms' orbitals, made orthogonal by Löwdin's method, and our own script averages over energy, so counts and shares are approximate.", "A shell's centre is the mean energy of the middle 80% of its filled states, over all its element's atoms, and its marks are the means around their 10% and 90% points. Its count includes its share of the bonds, so a formally empty shell has one too.", "What a shell has below the lowest energy that is counted, as in the 2s bands of N, O and F, is left out, so its count can be short.", "Energies are from the valence-band top, and states are counted down to −12 eV, or −17 for Ge 4s. A shell may have gaps between its marks, so its centre is a mean and needn't be a level. Weight in a distant band can pull a mark far out, and the centre too.", "The shares of the highest filled and the lowest empty state are means over any states that are degenerate with them. Those within 0.3 eV can differ, since a flatter band nearby can outweigh that state.", "The rest of the states lies in shells that aren't named, such as most elements' outer s, or in no orbital, as between the atoms.", "The remaining notes are on the crystal's structure and ground state.", "The gap of a halide in r²SCAN is typically 25 to 35% too narrow, by our tests."], "caution": "The crystal's structure or ground state is in some doubt; see the notes after the results.", "structure": {"cell": {"a": 4.68, "c": 8.794}, "sites": [["Ge", "2a", 0, 0, 0], ["Ge", "2d", 0.5, 0.5, 0.25], ["F", "4i", 0.2709, 0.2709, 0], ["F", "8o", 0.1969, 0.1969, 0.3564]], "relaxed_in": "r²SCAN", "starting_structure": "a guess, made by putting other elements into another crystal's structure, and relaxing or resizing it with learned potentials"}, "values": {"filled_shells": {"Ge 4s": {"electrons_per_atom": 1.2, "centre_eV": -4.86, "lower_mark_eV": -8.5, "upper_mark_eV": -0.5}, "Ge 4p": {"electrons_per_atom": 0.7, "centre_eV": -4.85, "lower_mark_eV": -6.3, "upper_mark_eV": -2.9}, "F 2p": {"electrons_per_atom": 5.6, "centre_eV": -3.17, "lower_mark_eV": -6.1, "upper_mark_eV": -1.7}}, "shares_within_0.3_eV_of_the_valence_band_top_percent": {"F 2p": 53, "Ge 4s": 43, "Ge 4p": 1, "the rest": 3}, "shares_within_0.3_eV_of_the_conduction_band_bottom_percent": {"Ge 4p": 58, "Ge 4s": 17, "F 2p": 10, "the rest": 15}, "shares_of_the_highest_filled_state_percent": {"F 2p": 54, "Ge 4s": 44, "the rest": 2}, "shares_of_the_lowest_empty_state_percent": {"Ge 4p": 56, "Ge 4s": 18, "F 2p": 10, "the rest": 17}}, "ground_state": {"method": "r²SCAN", "program": "our DFT code", "energy_above_hull_meV_per_atom": 52, "magnetic_order": "none"}, "notes_on_the_results": {"notes": ["The remaining notes are on the crystal's structure and ground state.", "Another structure of this formula, one built by analogy in space group Fm-3m, lies 18 meV per atom below the crystal."]}, "run_times": {"this_property": ["Our DFT code, r²SCAN single point with density of states (16 atoms, 108 k-points, 1,008-point k-mesh for the density of states): 8 s on 16 vCPUs (AMD EPYC)."]}}